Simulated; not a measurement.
{"material": "Pm-3m ScPd₃(110) on C2/m MgV₂O₆(001)", "family": "metals on semiconductors and insulators", "design": {"substrate": "MgV2O6", "film": "ScPd3", "fit": 1}, "method": "One abrupt interface between two stoichiometric slabs in vacuum, at 0 K, with the film strained to the substrate. Indices are on the axes of each space group's standard setting. Each crystal was relaxed beforehand in r²SCAN+rVV10 in VASP. The learned potential PET-MAD ranked its faces and endings, and with D3 chose the arrangement, and but for magnetic metals and some other magnets set the film's thinning and inner displacements and each slab's far face, which DFT holds as they are. r²SCAN+rVV10 in our DFT code (PAW, 480 eV, dipole correction) relaxed up to 6 Å on each side of the interface, and the same atoms of each slab alone, for up to three pairs of endings. The values are those of the pair with the highest work of separation less the cost of its two cuts, which is the potential's less what the bare slabs gain in DFT. Band edges are those of the unstrained bulk crystals in HSE06, plus any spin–orbit shift from r²SCAN in VASP, lined up by the atoms' potentials in each slab's middle, and followed to the interface along any field there.", "check_against_measurements": {"summary": "The barriers were compared with published measurements on 249 pairs, whatever face was measured and with a pair's two barriers related by its measured gap, and were 0.45 eV off for electrons and 0.53 for holes (root mean square), with the largest misses on wide gaps. Their differences between two substrates under one metal beat predicting none, though for electrons only narrowly without the gaps of over 5 eV, but those between two metals on one substrate didn't: they were 0.44 eV off against 0.38, though 70% of those measured at 0.2 eV or more had the right sign. The works were compared with those of 62 pairs, mostly from liquid drops on ceramics or glass and then raised by 28% (the median by which the solid metals' calculated surface energies exceed their liquids' measured surface tensions), and were 0.76 J/m² too high on average, most of all on nitrides, SiC and diamond, and their differences were worse than predicting none (1.04 against 0.54 J/m²). The dipole is unchecked. Where two metals' barriers were calculated to differ by 0.65 eV or more, the measured difference was typically a third of that, so a ranking of metals is the calculation's, and may not hold in real contacts. The 25 electron barriers that were calculated at 0.6 eV or less, with 1.5 eV or more for holes, were 0.5 eV too low on average. About a fifth of the library was added after this comparison: most of its magnets, ordered alloys and semimetals, every crystal of over 24 atoms, and those with Pr, Nd or a noble gas. Eleven electron barriers with those metals, seven of them Cr's, were then 0.77 eV off, or 0.43 without Cr on BN, which was 2.2 eV too low. Three more were stopped unfinished.", "properties": {"electron barrier": {"bar": "missed, with an error in a change of substrate of 0.63 eV, against a bar of 0.40 and 1.31 for predicting no change", "least_change_taken_as_resolved": "0.65 eV"}, "hole barrier": {"bar": "missed, with an error in a change of substrate of 0.80 eV, against a bar of 0.40 and 1.71 for predicting no change", "least_change_taken_as_resolved": "0.8 eV"}}, "failed": {"a barrier's change between two metals on one substrate": "an error of 0.44 eV, against a bar of 0.40 and 0.38 for predicting no change", "work of separation": "an error in a change of 1.04 J/m², against a bar of 0.45 and 0.54 for predicting no change"}}, "known_limit": "Against measurements of liquid metals on crystals with a gap, this method's works of separation did worse than predicting no change. They are those of ideal, clean faces, and can be many times the measured ones, above all on diamond, SiC and nitrides. Our DFT code often warns that a k-mesh, which is shifted off Γ, lacks the crystal's symmetry. For 107 bulk crystals with that warning, the HSE06 gaps were within 0.1 eV of VASP's. Its effect on the slabs is untested.", "warnings": ["Nothing tests how far the two crystals would react in time, or whether this interface could be grown. Other faces, endings or oxygen contents can give very different values."], "substrate": {"formula": "MgV2O6", "space_group": "C2/m", "lattice_lengths_A": [9.242, 3.469, 6.634], "face": "(001)", "cells_in_the_ending": 1, "outer_planes_before_relaxing": "O, V at 0.5 Å, O at 0.9 Å, O at 2.0 Å", "on_the_relaxed_bare_face": "each element's outermost atom lies at a depth of 0.0 Å for O, 0.6 Å for V and 2.8 Å for Mg", "hse06_gap_eV": 3.98, "r2scan_rvv10_gap_without_spin_orbit_coupling_eV": 2.85, "spin_orbit_coupling_included": false, "bare_ionisation_energy_eV": 8.03, "bare_electron_affinity_eV": 4.05}, "film": {"formula": "ScPd3", "space_group": "Pm-3m", "lattice_lengths_A": [3.966, 3.966, 3.966], "face": "(110)", "cells_in_the_ending": 1, "outer_planes_before_relaxing": "ScPd, Pd₂ at 1.4 Å, ScPd at 2.8 Å", "on_the_relaxed_bare_face": "each element's outermost atom lies at a depth of 0.0 Å for Pd and 0.1 Å for Sc", "note": "The lattice lengths are the unstrained crystal's, and the bare levels the strained film's.", "bare_work_function_eV": 3.74}, "fit": "3 cells of ScPd₃(110) on 4 of MgV₂O₆(001), with [1-11] along [010], in 64.1 Å² and 168 atoms; the film is strained by +1.0% and −4.9% in the plane and +2.4% along its normal", "values": {"electron_barrier_eV": 0.55, "hole_barrier_eV": 3.43, "work_of_separation_J_per_m2": 1.45, "shortest_distance_across_A": 1.99, "interface_dipole_eV": -0.87}, "standard_errors": {}, "definitions": {"electron_barrier_eV": "The substrate's conduction edge less the Fermi level.", "hole_barrier_eV": "The Fermi level less the substrate's valence edge.", "work_of_separation_J_per_m2": "The energy to part the interface into two relaxed slabs, with the film still strained.", "shortest_distance_across_A": "The shortest distance between an atom of the substrate and one of the film.", "interface_dipole_eV": "How far joining raises the film's levels against the substrate's, from where a common vacuum level puts them."}, "search": ["the learned potential PET-MAD, with D3's dispersion, relaxed 32 placings of 3 pairs of endings, and has a work of separation of 1.67 J/m² for this one", "MgV₂O₆ ends, before relaxing and in one cell of its face, in O, V at 0.5 Å, O at 0.9 Å, O at 2.0 Å", "ScPd₃ ends, before relaxing and in one cell of its face, in ScPd, Pd₂ at 1.4 Å, ScPd at 2.8 Å"], "other_endings": ["in the same DFT with ScPd₃ ending in Pd₂, ScPd at 1.4 Å, Pd₂ at 2.8 Å, which ranks 0.33 J/m² behind: electron barrier 0.81 eV, hole barrier 3.17 eV, dipole −0.34 eV and work of separation 1.12 J/m², with a bare work function of 4.52 eV for ScPd₃ and Pd–O nearest across (its joined cell's furthest atom, of O, moved 0.23 Å)", "in the same DFT with ScPd₃ ending in Pd, ScPd at 1.4 Å, Pd₂ at 2.8 Å (the cut goes through a plane of Pd₂, and leaves it partly filled, with Pd), which ranks 0.39 J/m² behind: electron barrier 0.61 eV, hole barrier 3.37 eV, dipole −0.52 eV and work of separation 1.22 J/m², with a bare work function of 4.14 eV for ScPd₃ and Pd–O nearest across (its joined cell's furthest atom, of Pd, moved 0.46 Å)"], "bonding": "shortest distance across 1.99 Å (Sc–O, the film's atom first); contacts within 1.17 times their covalent radii and 0.7 Å of both atoms' shortest: Sc–O 6.2 per nm² at 1.99–2.17 Å, Pd–O 1.6 per nm² at 2.25 Å, Pd–V 4.7 per nm² at 2.51–3.00 Å", "structure": {"cell_A": [[-6.938, 0.0, 0.0], [0.0, -9.242, 0.0], [0.0, 0.0, 46.08]], "symbols": "O V O O Mg O O V O O V O O Mg O O V O O V O O Mg O O V O O V O O Mg O O V O O V O O Mg O O V O O V O O Mg O O V O O V O O Mg O O V O O V O O Mg O O V O O V O O Mg O O V O O V O O Mg O O V O O V O O Mg O O V O O V O O Mg O O V O Pd Pd Sc Pd Pd Pd Sc Pd Pd Pd Sc Pd Pd Pd Sc Pd Pd Pd Sc Pd Pd Pd Sc Pd Pd Pd Sc Pd Pd Pd Sc Pd Pd Pd Sc Pd Pd Pd Sc Pd Pd Pd Sc Pd Pd Pd Sc Pd Pd Pd Sc Pd Pd Pd Sc Pd Pd Pd Sc Pd", "substrate_atoms": 108, "positions_from_the_learned_potential_A": [[-3.47, -3.57, 6.9], [-1.73, -3.34, 7.54], [-1.73, -1.78, 8.02], [-1.73, -4.25, 8.94], [-1.74, -0.68, 9.71], [-3.47, -1.82, 10.41], [-3.47, -4.27, 11.45], [-3.47, -2.65, 11.86], [-1.73, -2.4, 12.4], [-3.47, -0.96, 13.15], [-1.73, -0.69, 13.68], [-3.47, -3.69, 14.08], [-1.73, -1.52, 15.14], [-3.47, -2.66, 15.81], [-1.73, -3.79, 16.49], [-3.47, -1.63, 17.55], [-3.47, -0.0, 17.94], [-3.47, -4.36, 18.48], [-1.73, -2.92, 19.23], [-3.46, -2.66, 19.73], [-3.46, -1.04, 20.11], [-3.42, -3.45, 21.22], [-5.22, -4.55, 21.78], [-1.74, -1.18, 22.72], [-1.81, -3.51, 24.22], [-1.83, -1.79, 24.25], [-3.64, -1.58, 24.67], [-1.73, -8.19, 6.9], [-6.93, -7.96, 7.54], [-6.93, -6.41, 8.02], [-6.93, -8.87, 8.94], [-0.0, -5.3, 9.71], [-1.73, -6.44, 10.41], [-1.73, -8.89, 11.45], [-1.73, -7.27, 11.86], [-6.94, -7.02, 12.4], [-1.73, -5.58, 13.15], [-6.94, -5.32, 13.68], [-1.73, -8.31, 14.08], [-6.94, -6.15, 15.14], [-1.73, -7.28, 15.81], [-6.94, -8.41, 16.49], [-1.73, -6.25, 17.55], [-1.73, -4.62, 17.94], [-1.73, -8.98, 18.48], [-0.0, -7.54, 19.23], [-1.73, -7.29, 19.75], [-1.7, -5.68, 20.19], [-1.72, -8.16, 21.19], [-3.51, -9.23, 21.77], [-0.05, -5.61, 22.85], [-0.15, -8.16, 23.71], [-0.05, -6.6, 24.19], [-1.96, -6.18, 24.71], [-6.94, -3.57, 6.9], [-5.2, -3.34, 7.54], [-5.2, -1.78, 8.02], [-5.2, -4.25, 8.94], [-5.21, -0.68, 9.71], [-6.94, -1.82, 10.41], [-6.94, -4.27, 11.45], [-6.94, -2.65, 11.86], [-5.2, -2.4, 12.4], [-0.0, -0.96, 13.15], [-5.2, -0.69, 13.68], [-0.0, -3.69, 14.08], [-5.2, -1.52, 15.14], [-6.94, -2.66, 15.81], [-5.2, -3.79, 16.49], [-6.94, -1.63, 17.55], [-6.94, -0.0, 17.94], [-6.94, -4.36, 18.48], [-5.2, -2.92, 19.23], [-0.01, -2.66, 19.75], [-0.01, -1.05, 20.18], [-0.04, -3.5, 21.22], [-1.72, -4.55, 21.86], [-5.23, -1.05, 22.52], [-5.17, -3.58, 23.52], [-5.23, -2.0, 23.91], [-6.86, -1.6, 24.68], [-5.2, -8.19, 6.9], [-3.47, -7.96, 7.54], [-3.46, -6.41, 8.02], [-3.47, -8.87, 8.94], [-3.47, -5.3, 9.71], [-5.2, -6.44, 10.41], [-5.2, -8.89, 11.45], [-5.2, -7.27, 11.86], [-3.47, -7.02, 12.4], [-5.2, -5.58, 13.15], [-3.47, -5.32, 13.68], [-5.2, -8.31, 14.08], [-3.47, -6.15, 15.14], [-5.2, -7.28, 15.81], [-3.47, -8.41, 16.49], [-5.2, -6.25, 17.55], [-5.2, -4.62, 17.94], [-5.2, -8.98, 18.48], [-3.47, -7.54, 19.23], [-5.21, -7.27, 19.73], [-5.23, -5.65, 20.13], [-5.22, -8.06, 21.22], [-0.01, -9.17, 21.88], [-3.48, -5.71, 22.43], [-3.28, -8.25, 23.49], [-3.45, -6.65, 23.79], [-5.02, -6.57, 24.69], [-2.01, -6.6, 39.18], [-6.63, -8.19, 39.18], [-4.32, -7.4, 37.85], [-6.63, -5.86, 37.8], [-6.63, -8.17, 36.38], [-2.01, -6.63, 36.39], [-6.63, -5.86, 34.99], [-4.32, -7.4, 34.97], [-2.01, -6.63, 33.57], [-6.63, -8.17, 33.57], [-4.32, -7.4, 32.13], [-6.63, -5.86, 32.13], [-6.64, -8.17, 30.72], [-2.01, -6.63, 30.71], [-6.63, -5.85, 29.38], [-4.33, -7.39, 29.28], [-2.02, -6.65, 27.84], [-6.65, -8.15, 27.84], [-4.4, -7.41, 26.56], [-6.62, -5.78, 26.55], [-4.32, -0.44, 39.18], [-2.01, -2.03, 39.18], [-6.63, -1.24, 37.85], [-2.01, -8.94, 37.8], [-2.01, -2.0, 36.38], [-4.32, -0.47, 36.39], [-2.01, -8.94, 34.99], [-6.63, -1.24, 34.97], [-4.32, -0.47, 33.57], [-2.01, -2.01, 33.57], [-6.63, -1.24, 32.13], [-2.01, -8.94, 32.13], [-2.02, -2.02, 30.69], [-4.31, -0.46, 30.73], [-2.02, -8.97, 29.26], [-6.64, -1.23, 29.33], [-4.32, -0.48, 27.85], [-2.0, -2.07, 27.74], [-6.66, -1.23, 26.63], [-2.03, -8.96, 26.38], [-6.64, -3.52, 39.18], [-4.32, -5.11, 39.18], [-2.01, -4.32, 37.85], [-4.32, -2.78, 37.8], [-4.32, -5.09, 36.38], [-6.64, -3.55, 36.39], [-4.32, -2.78, 34.99], [-2.01, -4.32, 34.97], [-6.63, -3.55, 33.57], [-4.32, -5.09, 33.57], [-2.01, -4.32, 32.13], [-4.32, -2.78, 32.13], [-4.31, -5.09, 30.71], [-6.64, -3.54, 30.74], [-4.32, -2.78, 29.32], [-1.99, -4.32, 29.23], [-6.62, -3.54, 27.88], [-4.27, -5.08, 27.82], [-1.98, -4.5, 26.04], [-4.32, -2.81, 26.47]], "relaxed_positions_A": [[-3.47, -3.57, 6.9], [-1.73, -3.34, 7.54], [-1.73, -1.78, 8.02], [-1.73, -4.25, 8.94], [-1.74, -0.68, 9.71], [-3.47, -1.82, 10.41], [-3.47, -4.27, 11.45], [-3.47, -2.65, 11.86], [-1.73, -2.4, 12.4], [-3.47, -0.96, 13.15], [-1.73, -0.69, 13.68], [-3.47, -3.69, 14.08], [-1.73, -1.52, 15.14], [-3.47, -2.66, 15.81], [-1.73, -3.79, 16.49], [-3.47, -1.63, 17.55], [-3.47, -0.0, 17.94], [-3.47, -4.36, 18.48], [-1.73, -2.92, 19.23], [-3.46, -2.66, 19.75], [-3.46, -1.02, 20.1], [-3.42, -3.43, 21.23], [-5.26, -4.65, 21.84], [-1.74, -1.15, 22.71], [-1.82, -3.56, 24.2], [-1.88, -1.84, 24.24], [-3.66, -1.63, 24.63], [-1.73, -8.19, 6.9], [-6.93, -7.96, 7.54], [-6.93, -6.41, 8.02], [-6.93, -8.87, 8.94], [-0.0, -5.3, 9.71], [-1.73, -6.44, 10.41], [-1.73, -8.89, 11.45], [-1.73, -7.27, 11.86], [-6.94, -7.02, 12.4], [-1.73, -5.58, 13.15], [-6.94, -5.32, 13.68], [-1.73, -8.31, 14.08], [-6.94, -6.15, 15.14], [-1.73, -7.28, 15.81], [-6.94, -8.41, 16.49], [-1.73, -6.25, 17.55], [-1.73, -4.62, 17.94], [-1.73, -8.98, 18.48], [0.0, -7.54, 19.23], [-1.73, -7.28, 19.77], [-1.71, -5.67, 20.21], [-1.71, -8.15, 21.2], [-3.47, -9.32, 21.83], [-0.03, -5.64, 22.84], [-0.14, -8.22, 23.76], [-0.08, -6.65, 24.19], [-1.97, -6.21, 24.71], [-6.94, -3.57, 6.9], [-5.2, -3.34, 7.54], [-5.2, -1.78, 8.02], [-5.2, -4.25, 8.94], [-5.21, -0.68, 9.71], [-6.94, -1.82, 10.41], [-6.94, -4.27, 11.45], [-6.94, -2.65, 11.86], [-5.2, -2.4, 12.4], [0.0, -0.96, 13.15], [-5.2, -0.69, 13.68], [0.0, -3.69, 14.08], [-5.2, -1.52, 15.14], [-6.94, -2.66, 15.81], [-5.2, -3.79, 16.49], [-6.94, -1.63, 17.55], [-6.94, -0.0, 17.94], [-6.94, -4.36, 18.48], [-5.2, -2.92, 19.23], [-0.01, -2.66, 19.77], [-0.02, -1.05, 20.18], [-0.04, -3.49, 21.23], [-1.72, -4.57, 21.97], [-5.23, -1.1, 22.47], [-5.16, -3.65, 23.54], [-5.24, -2.05, 23.87], [-6.86, -1.67, 24.63], [-5.2, -8.19, 6.9], [-3.47, -7.96, 7.54], [-3.46, -6.41, 8.02], [-3.47, -8.87, 8.94], [-3.47, -5.3, 9.71], [-5.2, -6.44, 10.41], [-5.2, -8.89, 11.45], [-5.2, -7.27, 11.86], [-3.47, -7.02, 12.4], [-5.2, -5.58, 13.15], [-3.47, -5.32, 13.68], [-5.2, -8.31, 14.08], [-3.47, -6.15, 15.14], [-5.2, -7.28, 15.81], [-3.47, -8.41, 16.49], [-5.2, -6.25, 17.55], [-5.2, -4.62, 17.94], [-5.2, -8.98, 18.48], [-3.47, -7.54, 19.23], [-5.21, -7.28, 19.76], [-5.23, -5.65, 20.12], [-5.23, -8.06, 21.23], [-0.04, -9.24, 21.95], [-3.49, -5.71, 22.41], [-3.3, -8.27, 23.49], [-3.45, -6.67, 23.78], [-5.01, -6.59, 24.69], [-2.0, -6.59, 39.18], [-6.62, -8.18, 39.18], [-4.31, -7.38, 37.84], [-6.62, -5.84, 37.8], [-6.62, -8.15, 36.38], [-2.0, -6.61, 36.38], [-6.62, -5.84, 34.99], [-4.31, -7.38, 34.97], [-1.99, -6.61, 33.57], [-6.62, -8.15, 33.57], [-4.31, -7.38, 32.13], [-6.62, -5.84, 32.13], [-6.62, -8.14, 30.71], [-2.0, -6.61, 30.69], [-6.61, -5.84, 29.34], [-4.31, -7.38, 29.26], [-1.99, -6.65, 27.82], [-6.64, -8.12, 27.78], [-4.39, -7.39, 26.56], [-6.54, -5.71, 26.47], [-4.31, -0.43, 39.18], [-2.0, -2.02, 39.18], [-6.62, -1.22, 37.84], [-1.99, -8.92, 37.8], [-1.99, -1.99, 36.38], [-4.31, -0.45, 36.38], [-1.99, -8.92, 34.99], [-6.62, -1.22, 34.97], [-4.31, -0.45, 33.57], [-1.99, -1.99, 33.57], [-6.62, -1.22, 32.13], [-1.99, -8.92, 32.13], [-2.0, -2.0, 30.67], [-4.31, -0.44, 30.71], [-1.99, -8.95, 29.27], [-6.62, -1.2, 29.3], [-4.31, -0.47, 27.83], [-1.99, -2.05, 27.72], [-6.68, -1.24, 26.57], [-2.03, -8.96, 26.35], [-6.62, -3.51, 39.18], [-4.31, -5.1, 39.18], [-1.99, -4.3, 37.84], [-4.31, -2.76, 37.8], [-4.3, -5.07, 36.38], [-6.62, -3.53, 36.38], [-4.31, -2.76, 34.99], [-1.99, -4.3, 34.97], [-6.62, -3.53, 33.57], [-4.31, -5.07, 33.57], [-1.99, -4.3, 32.13], [-4.31, -2.76, 32.13], [-4.3, -5.08, 30.71], [-6.63, -3.52, 30.72], [-4.3, -2.77, 29.32], [-1.96, -4.31, 29.2], [-6.6, -3.52, 27.87], [-4.23, -5.04, 27.82], [-1.97, -4.54, 26.08], [-4.31, -2.79, 26.44]], "largest_force_eV_per_A": 0.042}, "run_times": ["structure search with the learned potential PET-MAD and D3 (168 atoms): 379 s on 16 vCPUs (AMD EPYC).", "r²SCAN+rVV10 potentials and edges of a bulk crystal in our DFT code (9 atoms): 6 s on 16 vCPUs (AMD EPYC).", "HSE06 band edges of a bulk crystal in our DFT code (9 atoms): 11 s on 16 vCPUs (Intel Xeon).", "r²SCAN+rVV10 relaxation of a slab in our DFT code, 7 runs (60 to 168 atoms): 29 to 399 s each on 16 vCPUs (AMD EPYC, Intel Xeon).", "r²SCAN+rVV10 single point of a slab in our DFT code, 3 runs (168 atoms): 224 to 773 s each on 60 vCPUs (AMD EPYC, Intel Xeon).", "r²SCAN+rVV10 single point of a slab in our DFT code, 4 runs (60 to 108 atoms): 53 to 82 s each on 16 vCPUs (AMD EPYC, Intel Xeon)."]}